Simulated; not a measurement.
{"formula": "Ti4VRh3", "space_group": "I4/mmm", "property": "plasma frequency and Fermi velocity", "method": {"name": "r²SCAN", "program": "The DFT code and BoltzTraP2 26.3.1", "known_error": "In our tests on 28 metals, its plasma frequencies missed the measured ones by 13% in the median and were mostly too high, most of all in the magnets Fe and FeSn, at 1.7 and 2.6 times the measured."}, "notes": ["BoltzTraP2 interpolated the bands from 1183 irreducible k-points. The sums over the Fermi surface are at 300 K, without spin–orbit coupling. The plasma frequency is Drude's, unscreened. All electrons are taken to have one mean free path λ, which isn't calculated. Correlations that make electrons heavier are left out."], "values": {"plasma_frequency_eV": 2.49, "rms_fermi_velocity_1e5_m_per_s": 3.18, "resistivity_times_mean_free_path_1e-16_ohm_m2": 27.7, "lowest_plasma_frequency_eV": 1.92, "highest_plasma_frequency_eV": 2.73, "resistivity_times_mean_free_path_along_best_axis_1e-16_ohm_m2": 23.4, "resistivity_times_mean_free_path_along_worst_axis_1e-16_ohm_m2": 44.1}, "structure": {"cell": {"a": 4.355, "c": 12.296}, "sites": [["Ti", "8g", 0, 0.5, 0.1222], ["V", "2a", 0, 0, 0], ["Rh", "2b", 0, 0, 0.5], ["Rh", "4e", 0, 0, 0.2514]], "relaxed_in": "r²SCAN", "starting_structure": "a guess, made by putting other elements into another crystal's structure, and relaxing or resizing it with learned potentials"}, "ground_state": {"method": "r²SCAN", "program": "dft", "energy_above_hull_meV_per_atom": 0, "magnetic_order": "none"}, "notes_on_the_results": {"notes": ["The plasma frequency is 2.73 eV in the ab plane and 1.92 along c, with a root mean square of 2.49. On their own k-mesh, these sums have 0.34 states per eV and atom at the Fermi level.", "The resistivity times λ is 23.4 × 10⁻¹⁶ Ω m² in the ab plane and 44.1 along c, with a harmonic mean of 27.7."]}, "run_times": {"this_property": ["r²SCAN single point with band energies, 2 runs (8 atoms, 400 k-points): 17 s (bands at 87 k-points) and 19 s (bands at 180 k-points) on 4 vCPUs (AMD EPYC).", "r²SCAN single point with band energies, 5 runs (8 atoms, 400 k-points): from 10 s (bands at 320 k-points) to 24 s (bands at 1,183 k-points) on 16 vCPUs (AMD EPYC), summing to 69 s.", "BoltzTraP2, band interpolation and Boltzmann transport, 4 runs (8 atoms, 9 bands): from 4 s (87 irreducible k-points) to 10 s (1,183 irreducible k-points) on 4 vCPUs (Intel Xeon), summing to 23 s.", "Together these used 22 vCPU-minutes."]}}